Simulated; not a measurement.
{"property": "segregation of a dopant, solute or vacancy to a planar fault", "host": "InAs", "host_structure": "zinc-blende", "fault": "coherent twin boundary on (1 1 1)", "guest": "Mg on a site of In, at a charge of −1", "series": ["Guests on sites of In at the coherent twin boundary on (1 1 1) in zinc-blende InAs"], "definition": "A segregation energy is that of the cell with the guest at a site, less that with it at the reference, 8.4 Å from the fault's middle. A negative one means that the fault binds the guest. The twin is a rotated one, which keeps the crystal's polarity. The cell has a uniform background of opposite charge, and no free carriers. The record is for this charge alone, which needn't be the stable one. The fault is polar: in r²SCAN an electron's potential energy steps by +0.012 eV across it, as the height rises towards the cation face. So a negative guest lies 0.012 eV higher anywhere above the fault, until free carriers screen the step. Its energies are shifted to count from the crystal on the other side, with the repeated cell's own field taken out. Every method takes r²SCAN's step, so they agree more than they otherwise would.", "method": "r²SCAN, with plane waves and PAW, in a fixed periodic cell of 240 sites, in which the faults lie 18 Å apart and the guest 15.0 Å from its images. The learned potential PET-MAD, which knows no charge, relaxed 20 starts, with the guest or its neighbours pushed off each site. r²SCAN relaxed every atom, from each ideal site, shaken and without symmetry. The plane waves faded out smoothly about a cutoff of 390 eV, with Gaussian smearing of 0.01 eV, and energies are taken to zero width. The k-mesh was 2×2×1, shifted off Γ. The DFT code's search for lower electronic states ran on each final structure, and included magnetic ones. HSE06 and PBEsol repeated the main sites as single points on r²SCAN's structures, at 300 and 300 eV. The structures were scaled by 0.996 for PBEsol, which brings the pure host to that functional's own volume. There is no spin–orbit coupling, and no vibration or temperature. Neighbours are listed out to 3.23 Å, or to 1.22 times the nearest one's distance if that is more.", "known_errors": "No segregation energy has been checked against a measurement. Wider or longer cells moved ten guests' energies by 0.003 eV (3%) on average, and at most by 0.019. A search with about three times the starts, and harder shakes, changed one of 32 cases drawn at random by over 0.01 eV: an interstitial H, by 0.08. None of those guests had a lone pair.", "segregation_energy_on_the_site_nearest_the_fault's_middle_eV": {"r2SCAN": -0.004, "HSE06": -0.003, "PBEsol": -0.005}, "agreement": "Every method is within 0.01 of zero.", "sites": [{"height_ang": -1.33, "segregation_energy_eV": {"r2SCAN": -0.004, "HSE06": -0.003, "PBEsol": -0.005}, "r2SCAN": {"without_the_guest": {"stacking": "hexagonal", "neighbours_ang": "3 As at 2.647, 1 As at 2.654", "bader_charge_e": 0.85}, "neighbours_ang": "3 As at 2.601, 1 As at 2.608", "move_off_the_site_ang": 0.01, "bader_charge_e": 1.6, "gap_on_a_mesh_that_misses_the_band_edges_eV": 1.1}}, {"height_ang": 2.21, "segregation_energy_eV": {"r2SCAN": 0.01, "HSE06": 0.009, "PBEsol": 0.008}, "r2SCAN": {"without_the_guest": {"stacking": "cubic", "neighbours_ang": "4 As at 2.645", "bader_charge_e": 0.85}, "neighbours_ang": "3 As at 2.599, 1 As at 2.604", "move_off_the_site_ang": 0.01, "bader_charge_e": 1.6, "gap_on_a_mesh_that_misses_the_band_edges_eV": 1.1}}, {"height_ang": -4.86, "segregation_energy_eV": {"r2SCAN": -0.003}, "r2SCAN": {"without_the_guest": {"stacking": "cubic", "neighbours_ang": "4 As at 2.645", "bader_charge_e": 0.85}, "neighbours_ang": "4 As at 2.598", "move_off_the_site_ang": 0.0, "bader_charge_e": 1.6, "gap_on_a_mesh_that_misses_the_band_edges_eV": 1.11}}, {"height_ang": 5.73, "segregation_energy_eV": {"r2SCAN": 0.013}, "r2SCAN": {"without_the_guest": {"stacking": "cubic", "neighbours_ang": "4 As at 2.645", "bader_charge_e": 0.84}, "neighbours_ang": "4 As at 2.599", "move_off_the_site_ang": 0.0, "bader_charge_e": 1.6, "gap_on_a_mesh_that_misses_the_band_edges_eV": 1.11}}, {"height_ang": -8.38, "role": "the reference", "stands_at_eV": 0.0, "r2SCAN": {"without_the_guest": {"stacking": "cubic", "neighbours_ang": "4 As at 2.645", "bader_charge_e": 0.84}, "neighbours_ang": "4 As at 2.599", "move_off_the_site_ang": 0.0, "bader_charge_e": 1.6, "gap_on_a_mesh_that_misses_the_band_edges_eV": 1.12}}], "clean_fault_r2SCAN": {"energy_mJ_per_m2": 13.7, "expansion_along_the_normal_ang": 0.008, "volume_for_each_site_ang3": 28.51}, "perfect_crystal_r2SCAN": {"space_group": "F-43m (216)", "unstrained_cell_to_which_the_indices_refer": {"a_ang": 6.109, "b_ang": 6.109, "c_ang": 6.109, "alpha": 90.0, "beta": 90.0, "gamma": 90.0}, "bulk_modulus_at_fixed_shape_and_sites_GPa": 57, "unstrained_gap_eV": 0.09}, "structures_r2SCAN": {"about": "The atoms are those nearest the guest, in Å from it, with z along the fault's normal.", "cell_ang": [[12.959, -7.482, 0.0], [0.0, 14.964, 0.0], [0.0, 0.0, 35.287]], "at_a_height_of_-1.33_ang": ["Mg 0.000 0.000 0.000", "As 2.120 1.224 -0.879", "As -0.001 -2.448 -0.879", "As -2.121 1.224 -0.878", "As -0.001 -0.001 2.608", "In 2.124 1.226 3.522", "In -0.001 -2.455 3.522", "In -2.127 1.226 3.522", "In 4.294 0.031 -0.034", "In 2.120 -3.735 -0.034", "In 2.174 3.703 -0.034", "In -2.120 -3.736 -0.033", "In -2.175 3.704 -0.034", "In -4.296 0.031 -0.034", "In -2.172 1.254 -3.494", "In 2.172 1.254 -3.495", "In -0.001 -2.509 -3.495"], "at_the_reference": ["Mg 0.000 0.000 0.000", "As 2.121 1.225 -0.864", "As 0.000 -2.450 -0.864", "As -2.123 1.225 -0.863", "As 0.000 0.001 2.601", "In -2.124 -1.225 3.519", "In 2.124 -1.225 3.518", "In 0.000 2.453 3.519", "In 2.172 1.254 -3.481", "In -0.001 -2.509 -3.481", "In -2.174 1.254 -3.480", "In -2.121 -3.734 -0.022", "In 2.174 3.704 -0.022", "In 4.295 0.031 -0.023", "In 2.121 -3.735 -0.023", "In -4.296 0.031 -0.023", "In -2.174 3.705 -0.023"]}, "run_times": ["r²SCAN relaxation of the perfect crystal, in the DFT code (2 atoms): 10 s on 8 vCPUs (AMD EPYC).", "r²SCAN relaxation of a fault, with single points of it and of the perfect crystal, in the DFT code, 2 runs (20 to 40 atoms): 141 to 866 s each on 16 vCPUs (AMD EPYC, Intel Xeon).", "a search of a guest's sites and forms on the learned potential PET-MAD (240 atoms): 133 s on 16 vCPUs (AMD EPYC).", "r²SCAN runs of the wide cell without a guest, in the DFT code, 2 runs (240 atoms): 119 to 528 s each on 16 vCPUs (AMD EPYC, AMD EPYC 9755).", "r²SCAN relaxation and single point of a guest at one site, in the DFT code, 4 runs (240 atoms): 821 to 2,209 s each on 16 vCPUs (AMD EPYC, Intel Xeon).", "r²SCAN relaxation and single point of a guest at one site, in the DFT code (240 atoms): 1,049 s on 32 vCPUs (AMD EPYC 9755).", "HSE06 single points on r²SCAN's structures, in the DFT code (240 atoms): 119 s on one H100.", "PBEsol search for the perfect crystal's volume, in the DFT code (2 atoms): 4 s on 8 vCPUs (AMD EPYC).", "PBEsol single points on r²SCAN's structures, in the DFT code, 3 runs (240 atoms): 612 to 1,638 s each on 16 vCPUs (AMD EPYC 9755, Intel Xeon)."]}